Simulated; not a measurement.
{"material": "R-3m Bi₂Te₂Se(0001) on P-3m1 SbTe(0001)", "family": "junctions of semiconductors and insulators", "design": {"substrate": "SbTe", "film": "Bi2Te2Se", "fit": 1}, "method": "Our DFT code. r²SCAN+rVV10 with PAW at 480 eV and a dipole correction, on two stoichiometric slabs that meet at one interface, in vacuum. A metal's slab is about 12 Å thick, and another's about 18 to 22 Å, or less in the densest crystals. The learned potential PET-MAD, with D3, thins the strained film, relaxes each slab's far face, and searches the placings of a few stored endings. It moves a magnetic metal, and some other magnets, only as a whole, and those thin as a usual metal does. For up to three pairs of endings, DFT then relaxes up to 6 Å on each side of the interface, with the rest of the film rigid, and the same atoms of each slab alone. The values are those of the pair with the highest work of separation less the cost of its two cuts, which is the potential's less what the bare slabs gain in DFT. Band edges are the unstrained bulk crystals' in HSE06, plus spin–orbit shifts from r²SCAN in VASP where an element is as heavy as Cu (in a magnet, only with Se, Br, Te or I). They are lined up by the atoms' potentials in each slab's middle, and followed to the interface along any field there. Where a metal's carriers enter r²SCAN's own bands, they are read just behind the relaxed atoms. The crystals were relaxed once beforehand in VASP's r²SCAN+rVV10, and PET-MAD ranked their faces.", "check_against_measurements": {"summary": "The valence offsets were compared with published measurements on 103 pairs, whatever face was measured, and the conduction offsets on 40, many of them derived from measured gaps. They were 0.91 and 0.93 eV off (root mean square). Half of the valence offsets were within 0.38 eV, but 19 missed by over 1 eV, and the worst by 3.9 eV. Sorted afterwards, those with a face that is said to be made neutral by a partly filled plane, or with a warning of a field, did no better than predicting no change, and those with a gap of over 6 eV were about 1.2 eV off. The work and the dipole are unchecked. About a fifth of the library was added after this comparison: most of its magnets, ordered alloys and semimetals, every crystal of over 24 atoms, and those with Pr, Nd or a noble gas.", "properties": {"valence offset": {"bar": "missed, with a mean error in a change of 0.92 eV, against a bar of 0.35 and 1.76 for predicting no change", "least_change_taken_as_resolved": "0.95 eV"}, "conduction offset": {"bar": "missed, with a mean error in a change of 0.70 eV, against a bar of 0.35 and 1.42 for predicting no change", "least_change_taken_as_resolved": "0.95 eV"}}}, "known_limit": "Our DFT code often warns that a k-mesh, which is shifted off Γ, lacks the crystal's symmetry. For 107 bulk crystals with that warning, the HSE06 gaps were within 0.1 eV of VASP's. Its effect on the slabs is untested.", "no_result": "The band edges of bulk SbTe couldn't be calculated, so no DFT was run on the interface. The electrons did not reach self-consistency.", "run_times": ["structure search with the learned potential PET-MAD and D3 (27 atoms): 79 s on 16 vCPUs (AMD EPYC).", "r²SCAN+rVV10 potentials and edges of a bulk crystal in our DFT code, 2 runs (5 to 12 atoms): 6 to 8 s each on 16 vCPUs (AMD EPYC).", "HSE06 band edges of a bulk crystal in our DFT code, 2 runs (5 to 12 atoms): 10 to 38 s each on 16 vCPUs (AMD EPYC)."]}